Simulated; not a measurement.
{"material": "amorphous Ge₃₁Te₄₁.₄Se₂₇.₆", "family": "chalcogenide glasses", "design": {"Ge": 31, "As": 0, "Sb": 0, "Si": 0, "Ga": 0, "chalcogens": {"Te": 60, "Se": 40}}, "nominal_atomic_percent": {"Ge": 31, "Te": 41.4, "Se": 27.6}, "method": "One small cell of this glass, which a learned potential quenched from the melt. r²SCAN-D3 in the DFT code relaxed the atoms without spin, in a cell whose volume the potential had set, and HSE06 was run on the result. A gap lies between a cell's highest filled and lowest empty levels at Γ. The gap without tail states leaves about four orbitals per hundred atoms out of each band. The formation energy is from the elements' crystals, with no correction. The quench is many orders of magnitude faster than any real melt's, and the glass has no hydrogen or pores, so a deposited film may be denser or lighter. This composition may crystallise or unmix when it is really melted. In tests r²SCAN-D3 lowered the potential's resting cells by 20 to 75 meV/atom, so the potential's structures are approximate.", "check_against_measurements": "None of these values has been checked against measurements.", "atoms_in_the_cell": {"Ge": 25, "Se": 22, "Te": 33}, "shows_crystalline_order": false, "formation_energy_ev_per_atom": -0.03, "r2scan_gap_ev": 0.679, "r2scan_gap_without_tail_states_ev": 1.095, "hse06_gap_ev": 1.0, "hse06_gap_without_tail_states_ev": 1.474, "relaxation": {"converged": true, "steps": 24, "energy_change_ev": -1.847, "largest_force_left_ev_per_angstrom": 0.037}, "structure_from_the_learned_potential": {"cubic_cell_side_angstrom": 13.887, "positions_angstrom": {"Ge": [[2.806, 7.843, 2.169], [7.854, 10.755, 11.691], [7.893, 4.645, 9.142], [13.784, 0.695, 2.85], [11.88, 2.352, 12.921], [9.629, 10.654, 1.618], [10.2, 8.353, 12.878], [1.579, 10.542, 9.547], [13.507, 8.32, 3.655], [10.957, 3.585, 1.305], [13.215, 2.16, 6.329], [1.571, 2.335, 13.71], [3.376, 0.718, 0.57], [2.361, 0.232, 10.351], [8.578, 2.324, 11.096], [1.203, 11.067, 1.963], [12.509, 9.59, 9.592], [11.586, 10.101, 6.091], [5.31, 3.943, 4.628], [5.103, 10.785, 9.646], [9.981, 6.648, 2.402], [11.011, 1.822, 8.612], [7.757, 5.692, 5.308], [0.511, 8.923, 12.964], [5.602, 0.398, 11.287]], "Se": [[13.79, 0.166, 5.177], [5.646, 5.409, 9.55], [6.211, 10.671, 13.405], [3.342, 10.097, 1.644], [11.934, 7.763, 5.463], [5.446, 6.016, 5.787], [6.918, 1.769, 12.707], [9.185, 4.612, 11.158], [13.516, 1.718, 8.63], [10.91, 2.644, 6.21], [12.517, 8.081, 11.542], [13.861, 10.759, 3.95], [7.655, 3.579, 4.209], [9.204, 5.241, 0.667], [8.316, 7.519, 3.858], [11.19, 8.587, 1.568], [13.471, 11.678, 10.266], [13.657, 10.976, 0.083], [4.228, 1.791, 9.966], [10.42, 0.911, 11.558], [7.804, 2.266, 8.813], [2.009, 13.383, 2.317]], "Te": [[4.884, 9.78, 5.446], [10.643, 13.034, 8.082], [9.237, 10.762, 4.761], [6.344, 12.564, 2.739], [5.244, 12.515, 5.265], [11.656, 5.067, 3.55], [0.83, 6.905, 0.715], [9.767, 1.464, 2.407], [2.68, 3.803, 7.475], [4.229, 2.037, 6.031], [11.663, 13.5, 1.671], [0.291, 3.157, 1.993], [3.171, 12.255, 8.315], [5.032, 6.574, 1.674], [5.919, 6.793, 11.661], [12.763, 4.401, 11.548], [2.669, 9.166, 11.493], [0.501, 8.781, 7.955], [5.529, 1.197, 2.016], [10.258, 11.114, 12.672], [7.444, 9.045, 1.068], [7.194, 12.658, 9.867], [8.041, 8.286, 10.606], [9.264, 5.969, 7.387], [2.069, 7.54, 4.633], [1.587, 4.134, 11.791], [13.834, 0.565, 12.74], [3.744, 12.81, 12.513], [10.189, 9.693, 8.49], [0.697, 4.261, 5.626], [3.882, 4.206, 2.421], [9.529, 13.378, 5.624], [6.294, 9.282, 7.741]]}}, "structure_relaxed_by_dft": {"cubic_cell_side_angstrom": 13.887, "positions_angstrom": {"Ge": [[2.959, 7.774, 1.986], [8.392, 11.307, 11.577], [7.653, 4.945, 9.303], [13.854, 0.341, 3.31], [11.675, 2.517, 12.898], [9.647, 10.549, 2.209], [9.971, 8.609, 12.95], [1.924, 10.695, 9.157], [13.5, 7.917, 3.437], [10.694, 3.187, 1.24], [13.066, 2.036, 6.47], [1.258, 2.131, 0.071], [3.12, 0.57, 0.675], [2.24, 0.29, 10.588], [8.308, 2.644, 11.27], [1.321, 10.853, 1.635], [12.968, 9.601, 9.257], [11.59, 10.091, 5.918], [5.171, 3.906, 4.681], [5.523, 11.008, 9.665], [9.976, 6.303, 2.372], [10.539, 1.971, 8.236], [7.672, 5.525, 5.42], [1.025, 8.941, 12.417], [5.59, 0.602, 11.442]], "Se": [[0.368, 0.122, 5.623], [5.588, 6.09, 9.828], [6.749, 11.436, 13.318], [3.547, 10.04, 1.582], [12.305, 7.777, 5.61], [5.372, 5.941, 5.901], [6.816, 2.069, 13.001], [9.052, 4.914, 11.229], [12.986, 1.591, 8.753], [10.875, 2.243, 5.733], [13.065, 8.111, 11.148], [13.781, 10.533, 3.452], [7.499, 3.346, 4.485], [8.866, 4.751, 0.909], [8.342, 7.228, 3.853], [10.956, 8.462, 1.656], [13.815, 11.717, 10.02], [0.374, 11.063, 13.361], [3.893, 2.108, 10.622], [10.208, 1.226, 11.468], [7.267, 2.592, 9.1], [2.027, 13.075, 2.417]], "Te": [[4.424, 9.783, 5.602], [10.111, 13.004, 7.949], [8.863, 10.189, 4.882], [6.153, 12.502, 2.799], [4.693, 12.456, 5.168], [12.095, 4.878, 2.806], [1.028, 7.101, 0.346], [9.716, 0.992, 2.288], [2.459, 3.703, 7.572], [3.846, 2.051, 5.917], [11.728, 12.895, 2.466], [0.635, 2.796, 2.553], [3.574, 12.648, 8.563], [5.216, 6.539, 1.539], [6.26, 7.282, 11.967], [12.776, 4.698, 12.003], [3.182, 9.173, 10.955], [0.801, 9.236, 7.296], [5.283, 1.155, 2.115], [10.733, 11.195, 12.56], [7.636, 9.384, 0.642], [7.618, 13.074, 9.751], [8.143, 8.862, 10.543], [9.225, 5.853, 7.437], [2.116, 7.286, 4.353], [1.491, 3.762, 11.919], [13.31, 0.525, 13.098], [3.701, 12.811, 12.632], [10.606, 9.298, 8.373], [0.336, 4.305, 5.975], [4.026, 4.226, 2.314], [8.83, 12.939, 5.551], [6.296, 9.47, 7.644]]}}, "run_times": ["a learned potential's quench at 0.5 K/ps in LAMMPS, 4 melts to a run, 4 runs (399 to 401 atoms): 5,145 to 5,201 s each on 4 vCPUs (AMD EPYC).", "a learned potential's quench of 6 small cells in LAMMPS (80 atoms): 275 s on 4 vCPUs (AMD EPYC).", "r²SCAN-D3 relaxation, 6 runs (79 to 80 atoms): 273 to 1,057 s each on 16 vCPUs (AMD EPYC, Intel Xeon).", "r²SCAN-D3 single point, 6 runs (79 to 80 atoms): 9 to 28 s each on 16 vCPUs (AMD EPYC, Intel Xeon).", "HSE06 single point, 6 runs (79 to 80 atoms): 30 to 86 s each on 16 vCPUs (AMD EPYC, Intel Xeon)."]}